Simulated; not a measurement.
{"series": "Pairs of C on a site of Al with a defect on a site of O in α-Al2O3, at the charge +2", "what_changes": "the partner", "about": "These values are gathered from the members' own records, and the series may have further members that aren't given here. A pair of members is compared in the methods that have both. The methods disagree on it if two put it in opposite orders, each by more than any stated margin, and it's otherwise too close to tell if one is within that margin. Signs are counted likewise. A percentage is null where the mean size is within the margin. Agreement between methods doesn't show that they're right.", "quantities": [{"quantity": "the relaxation volume with the Fermi level tied to the conduction band's edge, in Å³", "methods_and_checks": ["Plane-wave PAW DFT, from supercells' stresses, with each method on its own lattice. Against measurements, and as a share of their mean size, HSE06 missed the volumes of 12 dopants in Si, Ge, GaAs and diamond by 20% on average, the pressure shifts of 16 levels in Si, Ge, GaAs and InP by 19%, and the traceless dipoles of 6 defects in Si and diamond by 26%, with every clear sign right. Most of those levels' shifts are largely the band's own. No other host was checked, and so no oxide or nitride."], "members": [{"member": "Cl on a site of O", "HSE06": 31.2, "DD-r²SCAN": 30.3, "r²SCAN": 30.8}, {"member": "F on a site of O", "HSE06": 19.7, "DD-r²SCAN": 18.8, "r²SCAN": 19.1}], "agreement": {"margin": 0.7, "all methods": {"on_each_member's_sign": {"agree": 2, "disagree": 0}, "on_each_pair's_order": {"agree": 1, "disagree": 0}}, "DD-r²SCAN against HSE06": {"on_each_member's_sign": {"agree": 2, "disagree": 0}, "on_each_pair's_order": {"agree": 1, "disagree": 0}, "mean_difference": -0.9, "mean_absolute_difference_as_percent_of_the_mean_size": 3.5, "mean_absolute_difference_in_changes_between_members_as_percent_of_their_mean_size": 0.0}, "r²SCAN against HSE06": {"on_each_member's_sign": {"agree": 2, "disagree": 0}, "on_each_pair's_order": {"agree": 1, "disagree": 0}, "mean_difference": -0.5, "mean_absolute_difference_as_percent_of_the_mean_size": 2.0, "mean_absolute_difference_in_changes_between_members_as_percent_of_their_mean_size": 1.7}}}]}